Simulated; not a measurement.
{"series": "OH replaced by F, on a rearranged form of amorphous Ta₂O₅ with OH", "what_changes": "the coverage", "about": "These values are gathered from the members' own records, and the series may have further members that aren't given here. A pair of members is compared in the methods that have both. The methods disagree on it if two put it in opposite orders, each by more than any stated margin, and it's otherwise too close to tell if one is within that margin. Signs are counted likewise. A percentage is null where the mean size is within the margin. Agreement between methods doesn't show that they're right.", "quantities": [{"quantity": "the mean energy of OH(surface) + HF(g) → F(surface) + H₂O(g), in eV", "methods_and_checks": ["r²SCAN+rVV10, on the lowest structures that a search on learned potentials and DFT's relaxations found. A mean or a change counts from the starting surface. RPBE, rev-vdW-DF2 and HSE06 are single points on the r²SCAN+rVV10 structures and lattice, and of those only rev-vdW-DF2 has dispersion. The cell keeps the untreated lattice, so a modified layer can be strained. Energies have no zero-point, thermal or spin–orbit terms, and none is a barrier. These values haven't been checked against measurements. The starting surface is a rearranged form, which a search with nothing added found below the surface as it was first made."], "members": [{"member": "0.8 per nm²", "note": "The added atoms lie on the surface, and break none of its back bonds.", "r²SCAN+rVV10": -0.51, "RPBE": -0.56, "rev-vdW-DF2": -0.49, "HSE06": -0.51}, {"member": "1.6 per nm²", "note": "The added atoms lie on the surface, and break none of its back bonds.", "r²SCAN+rVV10": -0.51, "RPBE": -0.61, "rev-vdW-DF2": -0.48, "HSE06": -0.54}, {"member": "2.4 per nm²", "note": "The added atoms lie on the surface, and break none of its back bonds.", "r²SCAN+rVV10": -0.46, "RPBE": -0.54, "rev-vdW-DF2": -0.43, "HSE06": -0.48}, {"member": "3.1 per nm²", "note": "Back bonds broken in the cell, besides those of the atoms that were exchanged: 0. Added atoms that lie beneath a neighbour: 1.", "r²SCAN+rVV10": -0.42, "RPBE": -0.54, "rev-vdW-DF2": -0.4, "HSE06": -0.46}], "agreement": {"margin": 0.03, "all methods": {"on_each_member's_sign": {"agree": 4, "disagree": 0}, "on_each_pair's_order": {"agree": 2, "disagree": 0, "too_close_to_tell": 4}}, "RPBE against r²SCAN+rVV10": {"on_each_member's_sign": {"agree": 4, "disagree": 0}, "on_each_pair's_order": {"agree": 2, "disagree": 0, "too_close_to_tell": 4}, "mean_difference": -0.0875, "mean_absolute_difference_as_percent_of_the_mean_size": 18.4, "mean_absolute_difference_in_changes_between_members_as_percent_of_their_mean_size": 71.9}, "rev-vdW-DF2 against r²SCAN+rVV10": {"on_each_member's_sign": {"agree": 4, "disagree": 0}, "on_each_pair's_order": {"agree": 4, "disagree": 0, "too_close_to_tell": 2}, "mean_difference": 0.025, "mean_absolute_difference_as_percent_of_the_mean_size": 5.3, "mean_absolute_difference_in_changes_between_members_as_percent_of_their_mean_size": 12.5}, "HSE06 against r²SCAN+rVV10": {"on_each_member's_sign": {"agree": 4, "disagree": 0}, "on_each_pair's_order": {"agree": 3, "disagree": 0, "too_close_to_tell": 3}, "mean_difference": -0.0225, "mean_absolute_difference_as_percent_of_the_mean_size": 4.7, "mean_absolute_difference_in_changes_between_members_as_percent_of_their_mean_size": 40.6}}}, {"quantity": "the rise of the vacuum level over the slab's inside, in eV", "methods_and_checks": [{"for": ["0.8 per nm²", "1.6 per nm²", "2.4 per nm²"], "about": "r²SCAN+rVV10, on the lowest structures that a search on learned potentials and DFT's relaxations found. A mean or a change counts from the starting surface. RPBE, rev-vdW-DF2 and HSE06 are single points on the r²SCAN+rVV10 structures and lattice, and of those only rev-vdW-DF2 has dispersion. The cell keeps the untreated lattice, so a modified layer can be strained. Energies have no zero-point, thermal or spin–orbit terms, and none is a barrier. These values haven't been checked against measurements. The starting surface is a rearranged form, which a search with nothing added found below the surface as it was first made."}, {"for": ["3.1 per nm²"], "about": "r²SCAN+rVV10, on the lowest structures that a search on learned potentials and DFT's relaxations found. A mean or a change counts from the starting surface. RPBE, rev-vdW-DF2 and HSE06 are single points on the r²SCAN+rVV10 structures and lattice, and of those only rev-vdW-DF2 has dispersion. The cell keeps the untreated lattice, so a modified layer can be strained. Energies have no zero-point, thermal or spin–orbit terms, and none is a barrier. These values haven't been checked against measurements. The starting surface is a rearranged form, which a search with nothing added found below the surface as it was first made. A rebuilt layer's shift of levels depends on the structure that its search ended in, which all the methods share. In 76 such layers a second search moved it by a mean 22% (0.24 eV) in r²SCAN+rVV10, and by up to 2 eV, with a change of sign. It moved 78 plain overlayers' shifts by a mean 4%, and seven of those by 0.05 to 0.5 eV."}], "members": [{"member": "0.8 per nm²", "r²SCAN+rVV10": 0.26, "RPBE": 0.25, "rev-vdW-DF2": 0.26, "HSE06": 0.26}, {"member": "1.6 per nm²", "r²SCAN+rVV10": 0.22, "RPBE": 0.21, "rev-vdW-DF2": 0.22, "HSE06": 0.22}, {"member": "2.4 per nm²", "r²SCAN+rVV10": 0.72, "RPBE": 0.7, "rev-vdW-DF2": 0.71, "HSE06": 0.73}, {"member": "3.1 per nm²", "r²SCAN+rVV10": 0.73, "RPBE": 0.7, "rev-vdW-DF2": 0.72, "HSE06": 0.73}], "agreement": {"margin": 0.03, "all methods": {"on_each_member's_sign": {"agree": 4, "disagree": 0}, "on_each_pair's_order": {"agree": 5, "disagree": 0, "too_close_to_tell": 1}}, "RPBE against r²SCAN+rVV10": {"on_each_member's_sign": {"agree": 4, "disagree": 0}, "on_each_pair's_order": {"agree": 5, "disagree": 0, "too_close_to_tell": 1}, "mean_difference": -0.0175, "mean_absolute_difference_as_percent_of_the_mean_size": 3.6, "mean_absolute_difference_in_changes_between_members_as_percent_of_their_mean_size": 3.5}, "rev-vdW-DF2 against r²SCAN+rVV10": {"on_each_member's_sign": {"agree": 4, "disagree": 0}, "on_each_pair's_order": {"agree": 5, "disagree": 0, "too_close_to_tell": 1}, "mean_difference": -0.005, "mean_absolute_difference_as_percent_of_the_mean_size": 1.0, "mean_absolute_difference_in_changes_between_members_as_percent_of_their_mean_size": 2.0}, "HSE06 against r²SCAN+rVV10": {"on_each_member's_sign": {"agree": 4, "disagree": 0}, "on_each_pair's_order": {"agree": 5, "disagree": 0, "too_close_to_tell": 1}, "mean_difference": 0.0025, "mean_absolute_difference_as_percent_of_the_mean_size": 0.5, "mean_absolute_difference_in_changes_between_members_as_percent_of_their_mean_size": 1.5}}}]}